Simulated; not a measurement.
{"formula": "V6MnIn", "space_group": "Pm-3", "property": "Bader charges", "method": {"name": "r²SCAN, with Bader's analysis of the density", "program": "our DFT code", "known_error": "In our tests on over 100 crystals, our DFT code's and VASP's mean charges of an element differed by 0.01 e in the median, and by about 0.3 e at most, in perchlorates, where our DFT code's match a calculation with all the electrons."}, "notes": ["A Bader charge is not an oxidation state: in a salt it's usually smaller, and in an alloy it also counts how the atoms share the space.", "Our own script averages the atoms' charges, and gives any maximum of the density on a bond between two like atoms of a non-metal or metalloid to those atoms.", "Electrons between the atoms, as in an electride, count as an atom's unless the density has a maximum there.", "The remaining notes are on the crystal's structure and ground state.", "r²SCAN can give a metal moments that are too large, or that the real one lacks, and can choose the wrong order."], "structure": {"cell": {"a": 4.833}, "sites": [["V", "6f", 0.2363, 0, 0.5], ["Mn", "1a", 0, 0, 0], ["In", "1b", 0.5, 0.5, 0.5]], "relaxed_in": "r²SCAN", "starting_structure": "a guess, made by putting other elements into a known structure and scaling its cell"}, "values": {"mean_charges_e": {"V": 0.34, "Mn": -0.88, "In": -1.13}, "mean_basin_volumes_Å3": {"V": 12.8, "Mn": 16.2, "In": 20.2}}, "ground_state": {"method": "r²SCAN", "program": "our DFT code", "energy_above_hull_meV_per_atom": 95, "magnetic_order": "ferrimagnetic"}, "run_times": {"this_property": ["Our DFT code, r²SCAN single point with Bader charges (8 atoms, 864 k-points, spin-polarised): 44 s on 4 vCPUs (AMD EPYC)."]}}